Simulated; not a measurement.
{"material": "C2/m As₂Te₃(001) on Fm-3m MgSe(100)", "family": "junctions of semiconductors and insulators", "design": {"substrate": "MgSe", "film": "As2Te3", "fit": 1}, "method": "One abrupt interface between two stoichiometric slabs in vacuum, at 0 K, with the film strained to the substrate. Indices are on the axes of each space group's standard setting. Each crystal was relaxed beforehand in r²SCAN+rVV10 in VASP. The learned potential PET-MAD ranked its faces and endings, and with D3 chose the arrangement, and but for magnetic metals and some other magnets set the film's thinning and inner displacements and each slab's far face, which DFT holds as they are. r²SCAN+rVV10 in our DFT code (PAW, 480 eV, dipole correction) relaxed up to 6 Å on each side of the interface, and the same atoms of each slab alone, for up to three pairs of endings. The values are those of the pair with the highest work of separation less the cost of its two cuts, which is the potential's less what the bare slabs gain in DFT. Band edges are those of the unstrained bulk crystals in HSE06, plus any spin–orbit shift from r²SCAN in VASP, lined up by the atoms' potentials in each slab's middle, and followed to the interface along any field there.", "check_against_measurements": {"summary": "The valence offsets were compared with published measurements on 103 pairs, whatever face was measured, and the conduction offsets on 40, many of them derived from measured gaps. They were 0.91 and 0.93 eV off (root mean square). Half of the valence offsets were within 0.38 eV, but 19 missed by over 1 eV, and the worst by 3.9 eV. Sorted afterwards, those with a face that is said to be made neutral by a partly filled plane, or with a warning of a field, did no better than predicting no change, and those with a gap of over 6 eV were about 1.2 eV off. The work and the dipole are unchecked. About a fifth of the library was added after this comparison: most of its magnets, ordered alloys and semimetals, every crystal of over 24 atoms, and those with Pr, Nd or a noble gas.", "properties": {"valence offset": {"bar": "missed, with a mean error in a change of 0.92 eV, against a bar of 0.35 and 1.76 for predicting no change", "least_change_taken_as_resolved": "0.95 eV"}, "conduction offset": {"bar": "missed, with a mean error in a change of 0.70 eV, against a bar of 0.35 and 1.42 for predicting no change", "least_change_taken_as_resolved": "0.95 eV"}}}, "known_limit": "Our DFT code often warns that a k-mesh, which is shifted off Γ, lacks the crystal's symmetry. For 107 bulk crystals with that warning, the HSE06 gaps were within 0.1 eV of VASP's. Its effect on the slabs is untested.", "warnings": ["Spin–orbit coupling may close or invert As₂Te₃'s gap, which these edges don't allow for, so they may be out by a few tenths of an eV.", "Nothing tests how far the two crystals would react in time, or whether this interface could be grown. Other faces, endings or oxygen contents can give very different values."], "substrate": {"formula": "MgSe", "space_group": "Fm-3m", "lattice_lengths_A": [5.451, 5.451, 5.451], "face": "(100)", "cells_in_the_ending": 1, "outer_planes_before_relaxing": "MgSe, MgSe at 2.7 Å", "on_the_relaxed_bare_face": "each element's outermost atom lies at a depth of 0.0 Å for Se and 0.2 Å for Mg", "hse06_gap_eV": 2.54, "r2scan_rvv10_gap_without_spin_orbit_coupling_eV": 2.47, "spin_orbit_coupling_included": true, "bare_ionisation_energy_eV": 5.51, "bare_electron_affinity_eV": 2.97}, "film": {"formula": "As2Te3", "space_group": "C2/m", "lattice_lengths_A": [14.653, 4.022, 10.022], "face": "(001)", "cells_in_the_ending": 1, "outer_planes_before_relaxing": "As, Te at 1.0 Å, Te at 1.5 Å, As at 3.0 Å", "on_the_relaxed_bare_face": "each element's outermost atom lies at a depth of 0.0 Å for As and 0.8 Å for Te", "note": "The lattice lengths are the unstrained crystal's, and the bare levels the strained film's.", "hse06_gap_eV": 0.67, "r2scan_rvv10_gap_without_spin_orbit_coupling_eV": 0.57, "spin_orbit_coupling_included": true, "bare_ionisation_energy_eV": 4.9, "bare_electron_affinity_eV": 4.23}, "fit": "3 cells of As₂Te₃(001) on 6 of MgSe(100), with [1-10] along [011], in 89.1 Å² and 174 atoms; the film is strained by +3.3% and −2.4% in the plane and −0.2% along its normal", "values": {"valence_offset_eV": 0.58, "conduction_offset_eV": -1.29, "work_of_separation_J_per_m2": 0.36, "shortest_distance_across_A": 2.87, "interface_dipole_eV": -0.03, "alignment": "straddling (type I), with the lower conduction edge in As₂Te₃ and the higher valence edge in As₂Te₃"}, "standard_errors": {}, "definitions": {"valence_offset_eV": "The film's valence edge less the substrate's.", "conduction_offset_eV": "The film's conduction edge less the substrate's.", "work_of_separation_J_per_m2": "The energy to part the interface into two relaxed slabs, with the film still strained.", "shortest_distance_across_A": "The shortest distance between an atom of the substrate and one of the film.", "interface_dipole_eV": "How far joining raises the film's levels against the substrate's, from where a common vacuum level puts them."}, "search": ["the learned potential PET-MAD, with D3's dispersion, relaxed 32 placings, and has a work of separation of 0.42 J/m² for this one", "MgSe ends, before relaxing and in one cell of its face, in MgSe, MgSe at 2.7 Å", "As₂Te₃ ends, before relaxing and in one cell of its face, in As, Te at 1.0 Å, Te at 1.5 Å, As at 3.0 Å"], "other_endings": [], "bonding": "shortest distance across 2.87 Å (As–Mg, the film's atom first); contacts within 1.17 times their covalent radii and 0.7 Å of both atoms' shortest: As–Mg 2.2 per nm² at 2.87–2.91 Å", "structure": {"cell_A": [[-7.709, 0.0, 0.0], [-3.854, -11.563, 0.0], [0.0, 0.0, 61.44]], "symbols": "Mg Se Mg Se Mg Se Mg Se Mg Se Mg Se Mg Se Mg Se Mg Se Mg Se Mg Se Mg Se Mg Se Mg Se Mg Se Mg Se Mg Se Mg Se Mg Se Mg Se Mg Se Mg Se Mg Se Mg Se Mg Se Mg Se Mg Se Mg Se Mg Se Mg Se Mg Se Mg Se Mg Se Mg Se Mg Se Mg Se Mg Se Mg Se Mg Se Mg Se Mg Se Mg Se As Te Te As Te Te As Te Te As As Te Te As Te Te As Te Te As As Te Te As Te Te As Te Te As As Te Te As Te Te As Te Te As As Te Te As Te Te As Te Te As As Te Te As Te Te As Te Te As As Te Te As Te Te As Te Te As As Te Te As Te Te As Te Te As As Te Te As Te Te As Te Te As", "substrate_atoms": 84, "positions_from_the_learned_potential_A": [[-7.7, -3.86, 7.16], [-5.78, -5.79, 6.94], [-5.78, -5.78, 9.68], [-7.71, -3.86, 9.79], [-7.71, -3.85, 12.48], [-5.78, -5.78, 12.48], [-5.78, -5.78, 15.2], [-7.71, -3.85, 15.2], [-7.71, -3.85, 17.93], [-5.78, -5.78, 17.93], [-5.79, -5.77, 20.69], [-7.72, -3.84, 20.64], [-7.72, -7.7, 23.23], [-5.86, -5.76, 23.42], [-7.7, -0.0, 7.16], [-5.78, -1.93, 6.94], [-5.78, -1.93, 9.68], [-0.0, -0.0, 9.79], [-7.71, -0.0, 12.48], [-5.78, -1.93, 12.48], [-5.78, -1.93, 15.2], [-7.71, -0.0, 15.2], [-7.71, -0.0, 17.93], [-5.78, -1.93, 17.93], [-5.78, -1.93, 20.72], [-7.69, -0.0, 20.66], [-7.71, -3.84, 23.29], [-5.75, -1.93, 23.47], [-3.85, -3.86, 7.16], [-9.63, -5.79, 6.94], [-9.64, -5.78, 9.68], [-3.86, -3.86, 9.79], [-3.85, -3.85, 12.48], [-9.64, -5.78, 12.48], [-9.64, -5.78, 15.2], [-3.85, -3.85, 15.2], [-3.85, -3.85, 17.93], [-9.64, -5.78, 17.93], [-1.94, -5.78, 20.69], [-3.85, -3.85, 20.63], [-3.87, -7.68, 23.25], [-1.96, -5.8, 23.43], [-3.85, -0.0, 7.16], [-1.92, -1.93, 6.94], [-1.93, -1.93, 9.68], [-3.86, -0.0, 9.79], [-3.85, -0.0, 12.48], [-1.93, -1.93, 12.48], [-1.93, -1.93, 15.2], [-3.85, -0.0, 15.2], [-3.85, -0.0, 17.93], [-1.93, -1.93, 17.93], [-1.92, -1.92, 20.68], [-3.84, -0.0, 20.63], [-3.88, -3.85, 23.28], [-1.9, -1.91, 23.44], [-7.7, -7.71, 7.16], [-5.78, -9.64, 6.94], [-5.78, -9.64, 9.68], [-7.71, -7.71, 9.79], [-7.71, -7.71, 12.48], [-5.78, -9.64, 12.48], [-5.78, -9.64, 15.2], [-7.71, -7.71, 15.2], [-7.71, -7.71, 17.93], [-5.78, -9.64, 17.93], [-5.76, -9.64, 20.66], [-7.71, -7.71, 20.61], [-7.69, -11.55, 23.26], [-5.75, -9.61, 23.37], [-3.85, -7.71, 7.16], [-9.63, -9.64, 6.94], [-9.64, -9.64, 9.68], [-3.86, -7.71, 9.79], [-3.85, -7.71, 12.48], [-9.64, -9.64, 12.48], [-9.64, -9.64, 15.2], [-3.85, -7.71, 15.2], [-3.85, -7.71, 17.93], [-9.64, -9.64, 17.93], [-9.63, -9.64, 20.71], [-3.86, -7.7, 20.62], [-11.49, -11.56, 23.35], [-9.59, -9.63, 23.46], [-6.84, -11.15, 54.5], [-9.18, -10.4, 53.64], [-5.19, -9.55, 53.07], [-5.22, -1.06, 51.68], [-7.62, -0.34, 50.57], [-7.47, -10.99, 49.95], [-9.89, -10.28, 48.83], [-4.72, -9.57, 47.37], [-5.85, -0.94, 46.92], [-0.48, -0.25, 45.89], [-7.69, -10.91, 44.62], [-10.02, -10.22, 43.6], [-6.0, -9.29, 43.15], [-5.98, -0.9, 41.68], [-0.69, -0.16, 40.59], [-8.24, -10.79, 39.95], [-10.67, -10.06, 38.86], [-5.5, -9.36, 37.4], [-6.63, -0.72, 36.95], [-1.26, -0.04, 35.92], [-8.47, -10.69, 34.65], [-10.8, -10.01, 33.63], [-4.21, -1.37, 33.18], [-6.76, -0.68, 31.7], [-5.3, -11.47, 30.59], [-9.03, -10.64, 29.95], [-3.71, -9.92, 28.83], [-6.28, -8.97, 27.46], [-7.66, -0.4, 26.67], [-6.25, -11.3, 26.08], [-4.27, -3.44, 54.5], [-6.61, -2.69, 53.64], [-2.62, -1.84, 53.07], [-6.51, -4.91, 51.68], [-8.9, -4.19, 50.57], [-4.9, -3.28, 49.95], [-7.32, -2.57, 48.83], [-2.15, -1.86, 47.37], [-7.13, -4.79, 46.92], [-1.76, -4.11, 45.89], [-5.12, -3.2, 44.62], [-7.45, -2.51, 43.6], [-3.43, -1.58, 43.15], [-7.27, -4.75, 41.68], [-1.98, -4.01, 40.59], [-5.67, -3.08, 39.95], [-8.1, -2.36, 38.86], [-2.93, -1.65, 37.4], [-7.92, -4.58, 36.95], [-2.54, -3.89, 35.92], [-5.9, -2.98, 34.65], [-8.24, -2.3, 33.63], [-5.5, -5.22, 33.18], [-8.05, -4.54, 31.7], [-2.71, -3.75, 30.59], [-6.5, -2.91, 29.94], [-1.21, -2.21, 28.84], [-3.9, -1.48, 27.55], [-8.7, -4.33, 26.88], [-3.37, -3.65, 26.08], [-5.56, -7.29, 54.5], [-7.9, -6.54, 53.64], [-3.9, -5.69, 53.07], [-7.79, -8.76, 51.68], [-10.19, -8.05, 50.57], [-6.19, -7.13, 49.95], [-8.6, -6.42, 48.83], [-3.44, -5.71, 47.37], [-8.42, -8.65, 46.92], [-3.04, -7.96, 45.89], [-6.41, -7.05, 44.62], [-8.74, -6.36, 43.6], [-4.72, -5.44, 43.15], [-8.55, -8.6, 41.68], [-3.26, -7.87, 40.59], [-6.96, -6.94, 39.95], [-9.38, -6.21, 38.86], [-4.22, -5.5, 37.4], [-9.2, -8.43, 36.95], [-3.83, -7.75, 35.92], [-7.19, -6.84, 34.65], [-9.52, -6.15, 33.63], [-6.78, -9.08, 33.18], [-9.33, -8.39, 31.7], [-3.99, -7.64, 30.57], [-7.71, -6.75, 30.02], [-2.38, -6.09, 28.85], [-4.97, -5.3, 27.45], [-9.86, -8.25, 27.03], [-4.47, -7.53, 26.09]], "relaxed_positions_A": [[-7.7, -3.86, 7.16], [-5.78, -5.79, 6.94], [-5.78, -5.78, 9.68], [-7.71, -3.86, 9.79], [-7.71, -3.85, 12.48], [-5.78, -5.78, 12.48], [-5.78, -5.78, 15.2], [-7.71, -3.85, 15.2], [-7.71, -3.85, 17.93], [-5.78, -5.78, 17.93], [-5.8, -5.77, 20.7], [-7.72, -3.84, 20.65], [-7.73, -7.69, 23.24], [-5.85, -5.75, 23.43], [-7.7, -0.0, 7.16], [-5.78, -1.93, 6.94], [-5.78, -1.93, 9.68], [-0.0, -0.0, 9.79], [-7.71, 0.0, 12.48], [-5.78, -1.93, 12.48], [-5.78, -1.93, 15.2], [-7.71, 0.0, 15.2], [-7.71, 0.0, 17.93], [-5.78, -1.93, 17.93], [-5.78, -1.93, 20.72], [-7.7, 0.0, 20.66], [-7.71, -3.84, 23.31], [-5.75, -1.93, 23.47], [-3.85, -3.86, 7.16], [-9.63, -5.79, 6.94], [-9.64, -5.78, 9.68], [-3.86, -3.86, 9.79], [-3.85, -3.85, 12.48], [-9.64, -5.78, 12.48], [-9.64, -5.78, 15.2], [-3.85, -3.85, 15.2], [-3.85, -3.85, 17.93], [-9.64, -5.78, 17.93], [-1.93, -5.78, 20.7], [-3.86, -3.85, 20.64], [-3.87, -7.68, 23.25], [-1.96, -5.8, 23.45], [-3.85, -0.0, 7.16], [-1.92, -1.93, 6.94], [-1.93, -1.93, 9.68], [-3.86, -0.0, 9.79], [-3.85, 0.0, 12.48], [-1.93, -1.93, 12.48], [-1.93, -1.93, 15.2], [-3.85, 0.0, 15.2], [-3.85, 0.0, 17.93], [-1.93, -1.93, 17.93], [-1.92, -1.92, 20.69], [-3.84, -0.0, 20.63], [-3.88, -3.85, 23.28], [-1.9, -1.9, 23.46], [-7.7, -7.71, 7.16], [-5.78, -9.64, 6.94], [-5.78, -9.64, 9.68], [-7.71, -7.71, 9.79], [-7.71, -7.71, 12.48], [-5.78, -9.64, 12.48], [-5.78, -9.64, 15.2], [-7.71, -7.71, 15.2], [-7.71, -7.71, 17.93], [-5.78, -9.64, 17.93], [-5.77, -9.64, 20.66], [-7.71, -7.71, 20.62], [-7.7, -11.56, 23.25], [-5.75, -9.61, 23.39], [-3.85, -7.71, 7.16], [-9.63, -9.64, 6.94], [-9.64, -9.64, 9.68], [-3.86, -7.71, 9.79], [-3.85, -7.71, 12.48], [-9.64, -9.64, 12.48], [-9.64, -9.64, 15.2], [-3.85, -7.71, 15.2], [-3.85, -7.71, 17.93], [-9.64, -9.64, 17.93], [-9.63, -9.64, 20.71], [-3.86, -7.7, 20.62], [-11.49, -11.56, 23.34], [-9.6, -9.63, 23.46], [-6.89, -11.14, 54.5], [-9.22, -10.39, 53.64], [-5.23, -9.54, 53.08], [-5.27, -1.04, 51.69], [-7.66, -0.33, 50.57], [-7.52, -10.98, 49.95], [-9.93, -10.27, 48.84], [-4.77, -9.56, 47.38], [-5.89, -0.93, 46.92], [-0.52, -0.24, 45.89], [-7.73, -10.9, 44.62], [-10.07, -10.21, 43.6], [-6.05, -9.28, 43.15], [-6.03, -0.88, 41.68], [-0.73, -0.15, 40.59], [-8.29, -10.78, 39.96], [-10.71, -10.05, 38.86], [-5.55, -9.34, 37.41], [-6.67, -0.71, 36.95], [-1.3, -0.03, 35.92], [-8.52, -10.68, 34.65], [-10.85, -9.99, 33.63], [-4.26, -1.36, 33.18], [-6.81, -0.67, 31.71], [-5.31, -11.46, 30.56], [-9.06, -10.65, 30.0], [-3.71, -9.92, 28.83], [-6.27, -8.99, 27.49], [-7.61, -0.43, 26.69], [-6.19, -11.32, 26.08], [-4.32, -3.43, 54.5], [-6.65, -2.68, 53.64], [-2.66, -1.83, 53.08], [-6.55, -4.9, 51.69], [-8.94, -4.18, 50.57], [-4.95, -3.27, 49.95], [-7.36, -2.56, 48.84], [-2.2, -1.85, 47.38], [-7.18, -4.78, 46.92], [-1.8, -4.1, 45.89], [-5.16, -3.19, 44.62], [-7.5, -2.5, 43.6], [-3.48, -1.57, 43.15], [-7.31, -4.74, 41.68], [-2.02, -4.0, 40.59], [-5.72, -3.07, 39.96], [-8.14, -2.35, 38.86], [-2.98, -1.64, 37.41], [-7.96, -4.57, 36.95], [-2.58, -3.88, 35.92], [-5.95, -2.97, 34.65], [-8.28, -2.29, 33.63], [-5.54, -5.21, 33.18], [-8.09, -4.53, 31.71], [-2.74, -3.75, 30.57], [-6.53, -2.92, 29.97], [-1.22, -2.23, 28.85], [-3.87, -1.49, 27.59], [-8.67, -4.34, 26.9], [-3.35, -3.66, 26.09], [-5.6, -7.28, 54.5], [-7.94, -6.53, 53.64], [-3.95, -5.68, 53.08], [-7.84, -8.75, 51.69], [-10.23, -8.04, 50.57], [-6.23, -7.12, 49.95], [-8.65, -6.41, 48.84], [-3.48, -5.7, 47.38], [-8.46, -8.64, 46.92], [-3.09, -7.95, 45.89], [-6.45, -7.04, 44.62], [-8.78, -6.35, 43.6], [-4.76, -5.43, 43.15], [-8.59, -8.59, 41.68], [-3.3, -7.85, 40.59], [-7.0, -6.93, 39.96], [-9.43, -6.2, 38.86], [-4.26, -5.49, 37.41], [-9.24, -8.42, 36.95], [-3.87, -7.74, 35.92], [-7.23, -6.83, 34.65], [-9.56, -6.14, 33.63], [-6.83, -9.07, 33.18], [-9.38, -8.38, 31.71], [-4.02, -7.63, 30.55], [-7.74, -6.77, 30.05], [-2.38, -6.11, 28.86], [-4.95, -5.31, 27.49], [-9.85, -8.25, 27.04], [-4.47, -7.56, 26.1]], "largest_force_eV_per_A": 0.043}, "run_times": ["structure search with the learned potential PET-MAD and D3 (174 atoms): 220 s on 16 vCPUs (Intel Xeon).", "r²SCAN+rVV10 potentials and edges of a bulk crystal in our DFT code, 2 runs (2 to 10 atoms): 5 to 6 s each on 16 vCPUs (AMD EPYC).", "HSE06 band edges of a bulk crystal in our DFT code, 2 runs (2 to 10 atoms): 6 to 19 s each on 16 vCPUs (AMD EPYC).", "r²SCAN+rVV10 relaxation of a slab in our DFT code, 3 runs (84 to 174 atoms): 84 to 450 s each on 16 vCPUs (AMD EPYC).", "r²SCAN+rVV10 single point of a slab in our DFT code, 3 runs (84 to 174 atoms): 59 to 670 s each on 16 vCPUs (AMD EPYC, Intel Xeon)."]}